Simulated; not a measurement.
{"property": "energy of a planar fault", "host": "ZnSe", "host_structure": "zinc-blende", "fault": "antiphase boundary on (1 1 0)", "condition": "2×10²⁰ free electrons per cm³", "series": ["The antiphase boundary on (1 1 0) in zinc-blende ZnSe, by free carriers"], "definition": "The energy is the excess over the perfect crystal, for each unit of the fault's area. The two elements change places across the boundary, so that as built like atoms bond, as many of each. As it relaxed, its two sides moved 0.7 Å sideways from the ideal structure's. The carriers have a uniform background of opposite charge in place of dopants, in the neutral crystal's lattice. The smearing weakens their binding, and a deep level can draw only on the carriers of this short cell.", "method": "r²SCAN, with plane waves and PAW, in a periodic cell of 60 atoms with no vacuum, and two boundaries in its 60 Å. Its structure was searched for in the unstrained neutral crystal. The learned potential PET-MAD relaxed 4 shaken starts, and 4 in cells doubled in the plane. r²SCAN relaxed the ideal structure, the potential's lowest and a shake of the best, with the atoms and the cell's third vector free. No atom was added or removed. The best was then shaken and relaxed again with the free carriers, so a quite different form that this favours would be missed. The plane waves faded out smoothly about a cutoff of 450 eV, with Gaussian smearing of 0.1 eV, and energies are taken to zero width. It was relaxed on 13×9×1 k-points, and its energy is on 25×18×2. The DFT code's search for lower electronic states ran on each final structure, on the coarser mesh, and included magnetic ones. HSE06, PBEsol and LDA repeated it as single points on r²SCAN's structures, at 300, 300 and 300 eV. The structures were scaled by 0.994 for PBEsol and 0.983 for LDA, which brings the pure host to that functional's own volume. HSE06 took the coarser mesh, and its energies add r²SCAN's change from that to the finer one. There is no spin–orbit coupling, and no vibration or temperature. Neighbours are listed out to 2.99 Å, or to 1.22 times the nearest one's distance if that is more.", "known_errors": "Boundaries of this sort haven't been checked against measurements. Cells half as long again moved 14 faults' energies by 1.2 mJ/m² (0.5%) on average, and at most by 9 (2.5%). A search with about three times the starts changed none of 19 boundaries drawn at random. The effect of strain or of carriers hasn't been checked against measurements.", "doubts": ["Some of these results are doubtful; see the notes after them."], "fault_energy_mJ_per_m2": {"r2SCAN": 1882, "HSE06": 1941, "PBEsol": 1712, "LDA": 1765}, "agreement": "The methods agree on the sign. They span 229, or 13% of their mean size.", "at_the_fault_r2SCAN": {"energy_for_each_cell_of_the_plane_meV": 2666.7, "area_of_that_cell_ang2": 22.71, "on_the_coarser_mesh_mJ_per_m2": 1881, "expansion_along_the_normal_ang": 0.154, "nearest_inequivalent_atoms": [{"element": "Zn", "height_ang": -5.12, "neighbours_ang": "1 Se at 2.426, 3 Se at 2.454", "bader_charge_e": 0.83}, {"element": "Se", "height_ang": -5.06, "neighbours_ang": "3 Zn at 2.453, 1 Zn at 2.486", "bader_charge_e": -0.83}, {"element": "Se", "height_ang": -3.14, "neighbours_ang": "1 Zn at 2.426, 2 Zn at 2.437, 1 Zn at 2.500", "bader_charge_e": -0.84}, {"element": "Zn", "height_ang": -3.05, "neighbours_ang": "2 Se at 2.437, 1 Se at 2.486, 1 Se at 2.514", "bader_charge_e": 0.83}, {"element": "Se", "height_ang": -1.12, "neighbours_ang": "1 Se at 2.456, 1 Zn at 2.514, 2 Zn at 2.566", "bader_charge_e": -0.47}, {"element": "Zn", "height_ang": -0.89, "neighbours_ang": "1 Zn at 2.323, 1 Se at 2.500, 2 Se at 2.566", "bader_charge_e": 0.46}]}, "perfect_crystal_r2SCAN": {"space_group": "F-43m (216)", "unstrained_cell_to_which_the_indices_refer": {"a_ang": 5.667, "b_ang": 5.667, "c_ang": 5.667, "alpha": 90.0, "beta": 90.0, "gamma": 90.0}, "bulk_modulus_at_fixed_shape_and_sites_GPa": 65, "unstrained_gap_eV": 1.88, "atoms": [{"element": "Zn", "neighbours_ang": "4 Se at 2.454", "bader_charge_e": 0.83}, {"element": "Se", "neighbours_ang": "4 Zn at 2.454", "bader_charge_e": -0.84}]}, "structure_r2SCAN": {"space_group": "Pmma (51)", "cell_ang": [[4.007, 0.0, 0.0], [0.0, 5.667, 0.0], [0.0, 0.0, 60.412]], "atoms_ang": ["Zn 2.003 3.190 0.844", "Se -0.001 4.606 0.847", "Zn -0.001 0.355 2.857", "Se 2.003 1.771 2.839", "Zn 2.003 3.191 4.841", "Se -0.001 4.608 4.857", "Zn -0.001 0.355 6.879", "Se 2.003 1.771 6.828", "Zn 2.003 3.195 8.825", "Se -0.001 4.610 8.885", "Zn -0.001 0.407 10.895", "Se 2.003 1.792 10.805", "Zn 2.003 2.876 13.057", "Se -0.001 4.462 12.825", "Se -0.001 -0.205 15.069", "Zn 2.003 1.381 14.836", "Se 2.003 2.465 17.089", "Zn -0.001 3.850 16.998", "Se -0.001 -0.353 19.008", "Zn 2.003 1.062 19.068", "Se 2.003 2.486 21.065", "Zn -0.001 3.902 21.014", "Se -0.001 -0.351 23.036", "Zn 2.003 1.066 23.052", "Se 2.003 2.486 25.054", "Zn -0.001 3.902 25.036", "Se -0.001 -0.349 27.047", "Zn 2.003 1.067 27.049", "Se 2.003 2.485 29.050", "Zn -0.001 3.902 29.050", "Se -0.001 -0.349 31.053", "Zn 2.003 1.067 31.050", "Se 2.003 2.486 33.045", "Zn -0.001 3.902 33.063", "Se -0.001 -0.351 35.064", "Zn 2.003 1.066 35.047", "Se 2.003 2.486 37.035", "Zn -0.001 3.902 37.086", "Se -0.001 -0.353 39.091", "Zn 2.003 1.062 39.032", "Se 2.003 2.465 41.011", "Zn -0.001 3.850 41.102", "Se -0.001 -0.205 43.031", "Zn 2.003 1.381 43.264", "Zn 2.003 2.876 45.042", "Se -0.001 4.462 45.275", "Zn -0.001 0.407 47.204", "Se 2.003 1.792 47.295", "Zn 2.003 3.195 49.274", "Se -0.001 4.610 49.215", "Zn -0.001 0.355 51.220", "Se 2.003 1.771 51.271", "Zn 2.003 3.191 53.259", "Se -0.001 4.608 53.242", "Zn -0.001 0.355 55.243", "Se 2.003 1.771 55.260", "Zn 2.003 3.190 57.256", "Se -0.001 4.606 57.253", "Zn -0.001 0.355 59.256", "Se 2.003 1.772 59.256"]}, "notes_on_the_results": {"doubts": ["In HSE06 the DFT code warned of excitonic_instability. That is a numerical caution on a cell with little or no gap, and not a finding.", "This boundary is only metastable. "]}, "run_times": ["r²SCAN relaxation of the perfect crystal, in the DFT code (2 atoms): 9 s on 8 vCPUs (AMD EPYC).", "a search of a boundary's structures on the learned potential PET-MAD (60 atoms): 50 s on 16 vCPUs (AMD EPYC).", "r²SCAN relaxation of a fault, with single points of it and of the perfect crystal, in the DFT code (60 atoms): 1,029 s on 16 vCPUs (AMD EPYC).", "r²SCAN relaxation of a fault under its strain or carriers, with single points of it and of the perfect crystal, in the DFT code, in which at least one calculation stopped for want of memory (60 atoms): 2,143 s on 16 vCPUs (AMD EPYC).", "HSE06 single points on r²SCAN's structures, in the DFT code (60 atoms): 2,036 s on 32 vCPUs (Intel Xeon).", "PBEsol search for the perfect crystal's volume, in the DFT code (2 atoms): 4 s on 8 vCPUs (AMD EPYC).", "PBEsol single points on r²SCAN's structures, in the DFT code (60 atoms): 269 s on 32 vCPUs (AMD EPYC).", "LDA search for the perfect crystal's volume, in the DFT code (2 atoms): 4 s on 8 vCPUs (AMD EPYC).", "LDA single points on r²SCAN's structures, in the DFT code (60 atoms): 795 s on 32 vCPUs (Intel Xeon)."]}